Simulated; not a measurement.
{"series": "Adsorption of Ru(EtCp)(dmpd) on Si(100)", "what_changes": "how the surface is ended", "about": "These values are gathered from the members' own records, and the series may have further members that aren't given here. A pair of members is compared in the methods that have both. The methods disagree on it if two put it in opposite orders, each by more than any stated margin, and it's otherwise too close to tell if one is within that margin. Signs are counted likewise. A percentage is null where the mean size is within the margin. Agreement between methods doesn't show that they're right.", "quantities": [{"quantity": "adsorption energy, in eV", "methods_and_checks": ["Plane-wave PAW DFT, with one adsorbate in a periodic slab's cell. A learned potential proposed the poses, r²SCAN+rVV10 relaxed the best, and the other functionals took its lowest structure, which they relaxed again on metals and left as it was elsewhere, so another form may be lower in them. Each value is for the lowest structure found in which the adsorbate stays whole, counted from the clean slab and the free adsorbate, and is negative for binding. A member that reacted in every start, or in effect in its lowest structure, is missing. Reactions weren't searched for and no barrier was calculated, so a member with no remark on a lower product may be only metastable too. Members can also differ in their cell, as each one's coverage shows, and unlike surfaces in their slab's thickness and in how fully they're ended."], "members": [{"member": "Si(100)-(2×1), with one Cl on each dimer atom", "note": "0.8 per nm²; no bond to the surface; without the slab its periodic images attract it by 0.06 eV in r²SCAN+rVV10; its class is unchecked against measurements; its own record has a doubt", "r²SCAN+rVV10": -0.64, "rev-vdW-DF2": -0.6, "RPBE-D3": -0.61, "HSE06-D3": -0.68}, {"member": "Si(100)-(2×1), with one H on each dimer atom", "note": "0.8 per nm²; no bond to the surface; without the slab its periodic images attract it by 0.06 eV in r²SCAN+rVV10; its class is unchecked against measurements", "r²SCAN+rVV10": -0.62, "rev-vdW-DF2": -0.64, "RPBE-D3": -0.62, "HSE06-D3": -0.8, "ωB97M-V": -0.76}, {"member": "Si(100)-(2×1), with one OH and one H on each dimer, and every OH on the same side of the row", "note": "0.8 per nm²; Ru partly bonded to the surface's H at 2.37 Å; counted from a metastable form of the clean slab; its class is unchecked against measurements", "r²SCAN+rVV10": -0.92, "rev-vdW-DF2": -0.87, "RPBE-D3": -0.86, "HSE06-D3": -0.97, "ωB97M-V": -1.0}], "agreement": {"margin": 0.05, "all methods": {"on_each_member's_sign": {"agree": 3, "disagree": 0}, "on_each_pair's_order": {"agree": 2, "disagree": 0, "too_close_to_tell": 1}}, "rev-vdW-DF2 against r²SCAN+rVV10": {"on_each_member's_sign": {"agree": 3, "disagree": 0}, "on_each_pair's_order": {"agree": 2, "disagree": 0, "too_close_to_tell": 1}, "mean_difference": 0.0233, "mean_absolute_difference_as_percent_of_the_mean_size": 5.0, "mean_absolute_difference_in_changes_between_members_as_percent_of_their_mean_size": 23.3}, "RPBE-D3 against r²SCAN+rVV10": {"on_each_member's_sign": {"agree": 3, "disagree": 0}, "on_each_pair's_order": {"agree": 2, "disagree": 0, "too_close_to_tell": 1}, "mean_difference": 0.03, "mean_absolute_difference_as_percent_of_the_mean_size": 4.1, "mean_absolute_difference_in_changes_between_members_as_percent_of_their_mean_size": 20.0}, "HSE06-D3 against r²SCAN+rVV10": {"on_each_member's_sign": {"agree": 3, "disagree": 0}, "on_each_pair's_order": {"agree": 2, "disagree": 0, "too_close_to_tell": 1}, "mean_difference": -0.09, "mean_absolute_difference_as_percent_of_the_mean_size": 12.4, "mean_absolute_difference_in_changes_between_members_as_percent_of_their_mean_size": 46.7}, "ωB97M-V against r²SCAN+rVV10": {"on_each_member's_sign": {"agree": 2, "disagree": 0}, "on_each_pair's_order": {"agree": 1, "disagree": 0}, "mean_difference": -0.11, "mean_absolute_difference_as_percent_of_the_mean_size": 14.3, "mean_absolute_difference_in_changes_between_members_as_percent_of_their_mean_size": 20.0}}}]}